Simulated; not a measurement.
{"formula": "ScNb3S6", "space_group": "P6_322", "property": "orbital make-up of the electronic states", "method": {"name": "r²SCAN, with Löwdin's projections of the states", "program": "our DFT code", "known_error": "In our tests on 61 crystals, our DFT code and VASP agreed within 0.05 eV on a centre and 1 point on a share nine times in ten, but another choice of orbitals often changes a share by 10 to 60% of itself, and typically moves a centre by 0.1 eV, or by 0.3 for an early metal's d and 0.7 for a metal's p."}, "notes": ["Our DFT code projects the states on free atoms' orbitals, made orthogonal by Löwdin's method, and our own script averages over energy, so counts and shares are approximate.", "A shell's centre is the mean energy of the middle 80% of its filled states, over all its element's atoms, and its marks are the means around their 10% and 90% points. Its count includes its share of the bonds, so a formally empty shell has one too.", "Energies are from the valence-band top, and states are counted down to −17 eV. A shell may have gaps between its marks, so its centre is a mean and needn't be a level. Weight in a distant band can pull a mark far out, and the centre too.", "The shares of the highest filled and the lowest empty state are means over any states that are degenerate with them. Those within 0.3 eV can differ, since a flatter band nearby can outweigh that state.", "The rest of the states lies in shells that aren't named, such as most elements' outer s, or in no orbital, as between the atoms. Most metals' empty p shells aren't projected on, so their neighbours' counts and shares take in part of that weight.", "The d shell of Sc is wide enough to take in part of the neighbours' states, so its weight in the filled states can be too high."], "caution": "The crystal's structure or ground state is in some doubt; see the notes after the results.", "values": {"filled_shells": {"Sc 3d": {"electrons_per_atom": 1.6, "centre_eV": null, "lower_mark_eV": null, "upper_mark_eV": -1.3}, "Nb 4d": {"electrons_per_atom": 4.2, "centre_eV": null, "lower_mark_eV": null, "upper_mark_eV": -1.1}, "S 3p": {"electrons_per_atom": 4.5, "centre_eV": -4.56, "lower_mark_eV": -6.4, "upper_mark_eV": -2.9}}, "shares_within_0.3_eV_of_the_valence_band_top_percent": {"Nb 4d": 66, "S 3p": 25, "Sc 3d": 4, "the rest": 5}, "shares_within_0.3_eV_of_the_conduction_band_bottom_percent": {"Sc 3d": 55, "Nb 4d": 29, "S 3p": 8, "the rest": 7}, "shares_of_the_highest_filled_state_percent": {"Nb 4d": 68, "S 3p": 27, "the rest": 6}, "shares_of_the_lowest_empty_state_percent": {"Nb 4d": 38, "Sc 3d": 34, "S 3p": 17, "the rest": 11}}, "structure": {"cell": {"a": 5.809, "c": 12.968}, "sites": [["Sc", "2c", "1/3", "2/3", 0.25], ["Nb", "2a", 0, 0, 0], ["Nb", "4f", "1/3", "2/3", 0.5012], ["S", "12i", -0.0003, 0.3317, 0.1212]], "relaxed_in": "r²SCAN", "starting_structure": "a guess, made by putting other elements into another crystal's structure, and relaxing or resizing it with learned potentials"}, "ground_state": {"method": "r²SCAN", "program": "our DFT code", "energy_above_hull_meV_per_atom": 0, "magnetic_order": "none"}, "notes_on_the_results": {"notes": ["Part of Sc 3d lies far down, among the s bands, which pull its lower mark down to −10.8 eV, and can pull its centre too, which comes out at −4.48 eV, so neither is given as a value.", "Part of Nb 4d lies far down, among the s bands, which pull its lower mark down to −9.5 eV, and can pull its centre too, which comes out at −3.63 eV, so neither is given as a value.", "The remaining notes are on the crystal's structure and ground state.", "In r²SCAN, a gap as narrow as this crystal's is often half the real one, or less."]}, "run_times": {"this_property": ["Our DFT code, r²SCAN single point with density of states (20 atoms, 108 k-points, 605-point k-mesh for the density of states): 39 s on 16 vCPUs (AMD EPYC)."]}}